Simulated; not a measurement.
{"material": "Fm-3m ZrO₂(110) on P-31m BaSb₂O₆(10-12)", "family": "junctions of semiconductors and insulators", "design": {"substrate": "BaSb2O6", "film": "ZrO2 Fm-3m", "fit": 1}, "method": "One abrupt interface between two stoichiometric slabs in vacuum, at 0 K, with the film strained to the substrate. Indices are on the axes of each space group's standard setting. Each crystal was relaxed beforehand in r²SCAN+rVV10 in VASP. The learned potential PET-MAD ranked its faces and endings, and with D3 chose the arrangement, and but for magnetic metals and some other magnets set the film's thinning and inner displacements and each slab's far face, which DFT holds as they are. r²SCAN+rVV10 in our DFT code (PAW, 480 eV, dipole correction) relaxed up to 6 Å on each side of the interface, and the same atoms of each slab alone, for up to three pairs of endings. The values are those of the pair with the highest work of separation less the cost of its two cuts, which is the potential's less what the bare slabs gain in DFT. Band edges are those of the unstrained bulk crystals in HSE06, plus any spin–orbit shift from r²SCAN in VASP, lined up by the atoms' potentials in each slab's middle, and followed to the interface along any field there.", "check_against_measurements": {"summary": "The valence offsets were compared with published measurements on 103 pairs, whatever face was measured, and the conduction offsets on 40, many of them derived from measured gaps. They were 0.91 and 0.93 eV off (root mean square). Half of the valence offsets were within 0.38 eV, but 19 missed by over 1 eV, and the worst by 3.9 eV. Sorted afterwards, those with a face that is said to be made neutral by a partly filled plane, or with a warning of a field, did no better than predicting no change, and those with a gap of over 6 eV were about 1.2 eV off. The work and the dipole are unchecked. About a fifth of the library was added after this comparison: most of its magnets, ordered alloys and semimetals, every crystal of over 24 atoms, and those with Pr, Nd or a noble gas.", "properties": {"valence offset": {"bar": "missed, with a mean error in a change of 0.92 eV, against a bar of 0.35 and 1.76 for predicting no change", "least_change_taken_as_resolved": "0.95 eV"}, "conduction offset": {"bar": "missed, with a mean error in a change of 0.70 eV, against a bar of 0.35 and 1.42 for predicting no change", "least_change_taken_as_resolved": "0.95 eV"}}}, "known_limit": "Our DFT code often warns that a k-mesh, which is shifted off Γ, lacks the crystal's symmetry. For 107 bulk crystals with that warning, the HSE06 gaps were within 0.1 eV of VASP's. Its effect on the slabs is untested.", "warnings": ["Nothing tests how far the two crystals would react in time, or whether this interface could be grown. Other faces, endings or oxygen contents can give very different values."], "substrate": {"formula": "BaSb2O6", "space_group": "P-31m", "lattice_lengths_A": [5.313, 5.313, 5.758], "face": "(10-12)", "cells_in_the_ending": 1, "outer_planes_before_relaxing": "SbO, O at 0.4 Å, BaO₂ at 1.0 Å, SbO at 1.6 Å", "on_the_relaxed_bare_face": "each element's outermost atom lies at a depth of 0.0 Å for O, 0.8 Å for Sb and 1.3 Å for Ba", "hse06_gap_eV": 4.87, "r2scan_rvv10_gap_without_spin_orbit_coupling_eV": 3.77, "spin_orbit_coupling_included": true, "bare_ionisation_energy_eV": 8.6, "bare_electron_affinity_eV": 3.73}, "film": {"formula": "ZrO2", "space_group": "Fm-3m", "lattice_lengths_A": [5.081, 5.081, 5.081], "face": "(110)", "cells_in_the_ending": 1, "outer_planes_before_relaxing": "ZrO₂, ZrO₂ at 1.8 Å", "on_the_relaxed_bare_face": "each element's outermost atom lies at a depth of 0.0 Å for O and 0.4 Å for Zr", "note": "The lattice lengths are the unstrained crystal's, and the bare levels the strained film's.", "hse06_gap_eV": 5.0, "r2scan_rvv10_gap_without_spin_orbit_coupling_eV": 3.89, "spin_orbit_coupling_included": true, "bare_ionisation_energy_eV": 7.03, "bare_electron_affinity_eV": 2.03}, "fit": "3 cells of ZrO₂(110) on 1 of BaSb₂O₆(10-12), with [001] along [1-210], in 57.7 Å² and 171 atoms; the film is strained by +4.6% and +0.7% in the plane and −1.2% along its normal", "values": {"valence_offset_eV": 0.75, "conduction_offset_eV": 0.88, "work_of_separation_J_per_m2": 1.93, "shortest_distance_across_A": 1.97, "interface_dipole_eV": -0.82, "alignment": "staggered (type II), with the lower conduction edge in BaSb₂O₆ and the higher valence edge in ZrO₂"}, "standard_errors": {}, "definitions": {"valence_offset_eV": "The film's valence edge less the substrate's.", "conduction_offset_eV": "The film's conduction edge less the substrate's.", "work_of_separation_J_per_m2": "The energy to part the interface into two relaxed slabs, with the film still strained.", "shortest_distance_across_A": "The shortest distance between an atom of the substrate and one of the film.", "interface_dipole_eV": "How far joining raises the film's levels against the substrate's, from where a common vacuum level puts them."}, "search": ["the learned potential PET-MAD, with D3's dispersion, relaxed 32 placings, and has a work of separation of 1.94 J/m² for this one", "BaSb₂O₆ ends, before relaxing and in one cell of its face, in SbO, O at 0.4 Å, BaO₂ at 1.0 Å, SbO at 1.6 Å", "ZrO₂ ends, before relaxing and in one cell of its face, in ZrO₂, ZrO₂ at 1.8 Å"], "other_endings": [], "bonding": "shortest distance across 1.97 Å (O–Sb, the film's atom first); contacts within 1.17 times their covalent radii and 0.7 Å of both atoms' shortest: O–Sb 3.5 per nm² at 1.97–2.05 Å, Zr–O 6.9 per nm² at 2.08–2.33 Å, O–Ba 3.5 per nm² at 2.56–2.71 Å", "structure": {"cell_A": [[5.313, 0.0, 0.0], [0.0, 10.856, 0.0], [0.0, 0.0, 51.84]], "symbols": "O Sb O O Ba O O Sb O O Sb O O Ba O O Sb O O Sb O O Ba O O Sb O O Sb O O Ba O O Sb O O Sb O O Ba O O Sb O O Sb O O Ba O O Sb O O Sb O O Ba O O Sb O O Sb O O Ba O O Sb O Zr O O Zr O O Zr O O Zr O O Zr O O Zr O O Zr O O Zr O O Zr O O Zr O O Zr O O Zr O O Zr O O Zr O O Zr O O Zr O O Zr O O Zr O O Zr O O Zr O O Zr O O Zr O O Zr O O Zr O O Zr O O Zr O O Zr O O Zr O O Zr O O Zr O O Zr O O Zr O O Zr O O", "substrate_atoms": 72, "positions_from_the_learned_potential_A": [[2.03, 0.11, 6.95], [2.52, 9.16, 7.5], [3.59, 7.87, 6.72], [4.27, 1.93, 7.74], [2.63, 5.61, 8.0], [1.2, 8.1, 8.27], [1.65, 2.9, 8.31], [2.66, 1.18, 8.58], [3.31, 10.13, 9.01], [4.7, 4.42, 9.27], [5.3, 2.48, 9.35], [1.02, 0.79, 9.65], [1.66, 5.81, 10.31], [0.09, 9.24, 10.35], [3.66, 1.75, 10.24], [4.28, 6.74, 10.83], [5.31, 5.03, 11.1], [0.61, 3.16, 11.16], [2.04, 8.22, 11.81], [2.66, 6.33, 11.94], [3.68, 4.64, 12.19], [4.29, 9.73, 12.73], [2.66, 2.21, 12.74], [1.02, 5.54, 12.76], [1.64, 10.63, 13.3], [2.66, 8.94, 13.56], [3.27, 7.04, 13.69], [4.7, 1.28, 14.23], [0.0, 10.24, 14.37], [1.02, 8.54, 14.63], [1.64, 2.77, 15.17], [0.0, 6.11, 15.18], [3.68, 9.44, 15.2], [4.29, 3.68, 15.74], [5.31, 1.98, 16.0], [0.61, 0.09, 16.13], [2.04, 5.18, 16.68], [2.66, 3.28, 16.81], [3.68, 1.59, 17.07], [4.29, 6.68, 17.61], [2.66, 10.01, 17.63], [1.02, 2.49, 17.64], [1.64, 7.58, 18.18], [2.66, 5.88, 18.44], [3.27, 3.99, 18.58], [4.7, 9.08, 19.12], [0.0, 7.18, 19.25], [1.02, 5.49, 19.51], [1.64, 10.58, 20.05], [0.0, 3.05, 20.07], [3.68, 6.39, 20.08], [4.31, 0.62, 20.63], [0.01, 9.77, 20.87], [0.62, 7.89, 21.02], [2.03, 2.1, 21.48], [2.67, 0.24, 21.69], [3.72, 9.42, 22.03], [4.19, 3.63, 22.45], [2.57, 7.03, 22.66], [1.07, 10.24, 22.5], [1.5, 4.52, 22.86], [2.54, 2.88, 23.24], [3.21, 1.01, 23.48], [4.73, 6.05, 23.95], [5.25, 4.15, 24.05], [0.86, 2.41, 24.22], [1.57, 7.74, 25.11], [5.22, 10.62, 24.79], [3.44, 3.69, 24.88], [4.17, 8.27, 25.58], [0.02, 6.74, 25.71], [0.87, 4.86, 25.7], [1.84, 4.55, 44.76], [3.18, 6.36, 45.06], [0.71, 6.36, 45.12], [4.56, 6.36, 43.57], [0.39, 4.55, 43.33], [3.13, 4.55, 43.22], [2.49, 4.55, 41.23], [4.11, 6.36, 41.46], [1.51, 6.36, 41.29], [5.09, 6.36, 39.59], [1.1, 4.55, 39.59], [3.77, 4.55, 39.59], [2.44, 4.55, 37.82], [3.76, 6.36, 37.82], [1.11, 6.36, 37.82], [5.09, 6.36, 36.04], [1.1, 4.55, 36.04], [3.77, 4.55, 36.04], [2.44, 4.55, 34.27], [3.76, 6.36, 34.27], [1.11, 6.36, 34.27], [5.09, 6.36, 32.49], [1.1, 4.55, 32.49], [3.77, 4.55, 32.49], [2.26, 4.49, 30.68], [3.4, 6.3, 30.57], [0.77, 6.45, 30.57], [4.89, 6.14, 28.9], [1.24, 4.51, 28.68], [3.84, 4.33, 28.87], [2.63, 4.16, 27.01], [3.82, 5.96, 26.85], [0.95, 6.91, 27.44], [1.84, 8.17, 44.76], [3.18, 9.98, 45.06], [0.71, 9.98, 45.12], [4.56, 9.98, 43.57], [0.39, 8.17, 43.33], [3.13, 8.17, 43.22], [2.49, 8.17, 41.23], [4.11, 9.98, 41.46], [1.51, 9.98, 41.29], [5.09, 9.98, 39.59], [1.1, 8.17, 39.59], [3.77, 8.17, 39.59], [2.44, 8.17, 37.82], [3.76, 9.98, 37.82], [1.11, 9.98, 37.82], [5.09, 9.98, 36.04], [1.1, 8.17, 36.04], [3.77, 8.17, 36.04], [2.44, 8.17, 34.27], [3.76, 9.98, 34.27], [1.11, 9.98, 34.27], [5.09, 9.98, 32.49], [1.1, 8.17, 32.49], [3.77, 8.17, 32.49], [2.38, 8.16, 30.66], [3.66, 9.87, 30.68], [0.98, 9.98, 30.85], [5.1, 9.9, 29.04], [1.62, 8.85, 28.83], [4.06, 8.05, 28.77], [2.58, 8.42, 26.91], [4.2, 10.28, 27.28], [1.82, 10.23, 26.45], [1.84, 0.93, 44.76], [3.18, 2.74, 45.06], [0.71, 2.74, 45.12], [4.56, 2.74, 43.57], [0.39, 0.93, 43.33], [3.13, 0.93, 43.22], [2.49, 0.93, 41.23], [4.11, 2.74, 41.46], [1.51, 2.74, 41.29], [5.09, 2.74, 39.59], [1.1, 0.93, 39.59], [3.77, 0.93, 39.59], [2.44, 0.93, 37.82], [3.76, 2.74, 37.82], [1.11, 2.74, 37.82], [5.09, 2.74, 36.04], [1.1, 0.93, 36.04], [3.77, 0.93, 36.04], [2.44, 0.93, 34.27], [3.76, 2.74, 34.27], [1.11, 2.74, 34.27], [5.09, 2.74, 32.49], [1.1, 0.93, 32.49], [3.77, 0.93, 32.49], [2.45, 0.8, 30.81], [3.02, 2.72, 30.95], [0.47, 2.96, 30.62], [0.02, 2.67, 28.62], [1.27, 0.85, 29.0], [3.97, 1.03, 29.23], [2.71, 0.88, 27.52], [3.93, 2.51, 27.08], [1.4, 2.48, 27.07]], "relaxed_positions_A": [[2.03, 0.11, 6.95], [2.52, 9.16, 7.5], [3.59, 7.87, 6.72], [4.27, 1.93, 7.74], [2.63, 5.61, 8.0], [1.2, 8.1, 8.27], [1.65, 2.9, 8.31], [2.66, 1.18, 8.58], [3.31, 10.13, 9.01], [4.7, 4.42, 9.27], [5.3, 2.48, 9.35], [1.02, 0.79, 9.65], [1.66, 5.81, 10.31], [0.09, 9.24, 10.35], [3.66, 1.75, 10.24], [4.28, 6.74, 10.83], [5.31, 5.03, 11.1], [0.61, 3.16, 11.16], [2.04, 8.22, 11.81], [2.66, 6.33, 11.94], [3.68, 4.64, 12.19], [4.29, 9.73, 12.73], [2.66, 2.21, 12.74], [1.02, 5.54, 12.76], [1.64, 10.63, 13.3], [2.66, 8.94, 13.56], [3.27, 7.04, 13.69], [4.7, 1.28, 14.23], [0.0, 10.24, 14.37], [1.02, 8.54, 14.63], [1.64, 2.77, 15.17], [0.0, 6.11, 15.18], [3.68, 9.44, 15.2], [4.29, 3.68, 15.74], [5.31, 1.98, 16.0], [0.61, 0.09, 16.13], [2.04, 5.18, 16.68], [2.66, 3.28, 16.81], [3.68, 1.59, 17.07], [4.29, 6.68, 17.61], [2.66, 10.01, 17.63], [1.02, 2.49, 17.64], [1.64, 7.58, 18.18], [2.66, 5.88, 18.44], [3.27, 3.99, 18.58], [4.7, 9.08, 19.12], [0.0, 7.18, 19.25], [1.02, 5.49, 19.51], [1.64, 10.58, 20.05], [0.0, 3.05, 20.07], [3.68, 6.39, 20.08], [4.31, 0.61, 20.62], [0.02, 9.77, 20.87], [0.62, 7.89, 21.01], [2.04, 2.1, 21.48], [2.67, 0.24, 21.69], [3.73, 9.43, 22.03], [4.2, 3.62, 22.45], [2.57, 7.03, 22.65], [1.07, 10.24, 22.5], [1.5, 4.51, 22.86], [2.55, 2.88, 23.24], [3.21, 1.01, 23.47], [4.75, 6.05, 23.94], [5.25, 4.14, 24.05], [0.87, 2.41, 24.21], [1.57, 7.74, 25.1], [5.22, 10.6, 24.79], [3.45, 3.69, 24.88], [4.18, 8.26, 25.59], [0.03, 6.74, 25.71], [0.88, 4.85, 25.69], [1.82, 4.54, 44.75], [3.16, 6.36, 45.06], [0.7, 6.35, 45.12], [4.54, 6.35, 43.57], [0.37, 4.54, 43.32], [3.11, 4.55, 43.21], [2.47, 4.54, 41.22], [4.1, 6.36, 41.45], [1.49, 6.35, 41.29], [5.08, 6.35, 39.59], [1.09, 4.54, 39.59], [3.75, 4.54, 39.59], [2.42, 4.55, 37.81], [3.74, 6.35, 37.81], [1.1, 6.35, 37.81], [5.08, 6.35, 36.04], [1.09, 4.54, 36.04], [3.75, 4.54, 36.04], [2.42, 4.55, 34.26], [3.74, 6.35, 34.26], [1.1, 6.35, 34.26], [5.08, 6.35, 32.49], [1.09, 4.54, 32.49], [3.75, 4.54, 32.49], [2.26, 4.49, 30.67], [3.41, 6.3, 30.57], [0.78, 6.44, 30.57], [4.89, 6.12, 28.89], [1.22, 4.52, 28.67], [3.83, 4.32, 28.87], [2.62, 4.16, 27.01], [3.83, 5.94, 26.85], [0.96, 6.91, 27.43], [1.82, 8.16, 44.75], [3.16, 9.97, 45.06], [0.7, 9.97, 45.12], [4.54, 9.97, 43.57], [0.37, 8.16, 43.32], [3.11, 8.16, 43.21], [2.47, 8.16, 41.22], [4.1, 9.97, 41.45], [1.49, 9.97, 41.29], [5.08, 9.97, 39.59], [1.09, 8.16, 39.59], [3.75, 8.16, 39.59], [2.42, 8.16, 37.81], [3.74, 9.97, 37.81], [1.1, 9.97, 37.81], [5.08, 9.97, 36.04], [1.09, 8.16, 36.04], [3.75, 8.16, 36.04], [2.42, 8.16, 34.26], [3.74, 9.97, 34.26], [1.1, 9.97, 34.26], [5.08, 9.97, 32.49], [1.09, 8.16, 32.49], [3.75, 8.16, 32.49], [2.37, 8.16, 30.66], [3.65, 9.88, 30.68], [0.98, 9.96, 30.85], [5.1, 9.9, 29.03], [1.63, 8.85, 28.82], [4.08, 8.04, 28.76], [2.57, 8.41, 26.9], [4.21, 10.28, 27.28], [1.83, 10.23, 26.43], [1.82, 0.92, 44.75], [3.16, 2.74, 45.06], [0.7, 2.73, 45.12], [4.54, 2.73, 43.57], [0.37, 0.92, 43.32], [3.11, 0.93, 43.21], [2.47, 0.93, 41.22], [4.1, 2.74, 41.45], [1.49, 2.74, 41.29], [5.08, 2.74, 39.59], [1.09, 0.93, 39.59], [3.75, 0.93, 39.59], [2.42, 0.93, 37.81], [3.74, 2.74, 37.81], [1.1, 2.73, 37.81], [5.08, 2.74, 36.04], [1.09, 0.93, 36.04], [3.75, 0.93, 36.04], [2.42, 0.93, 34.26], [3.74, 2.74, 34.26], [1.1, 2.73, 34.26], [5.08, 2.74, 32.49], [1.09, 0.93, 32.49], [3.75, 0.93, 32.49], [2.43, 0.8, 30.81], [3.02, 2.72, 30.94], [0.47, 2.93, 30.61], [-0.0, 2.66, 28.62], [1.25, 0.83, 28.98], [3.95, 1.03, 29.22], [2.7, 0.88, 27.51], [3.93, 2.5, 27.07], [1.39, 2.48, 27.08]], "largest_force_eV_per_A": 0.025}, "run_times": ["structure search with the learned potential PET-MAD and D3 (171 atoms): 774 s on 16 vCPUs (AMD EPYC).", "r²SCAN+rVV10 potentials and edges of a bulk crystal in our DFT code, 2 runs (3 to 9 atoms): 3 to 5 s each on 16 vCPUs (AMD EPYC).", "HSE06 band edges of a bulk crystal in our DFT code, 2 runs (3 to 9 atoms): 7 to 8 s each on 16 vCPUs (AMD EPYC, Intel Xeon).", "r²SCAN+rVV10 relaxation of a slab in our DFT code, 3 runs (72 to 171 atoms): 54 to 498 s each on 16 vCPUs (AMD EPYC, Intel Xeon).", "r²SCAN+rVV10 single point of a slab in our DFT code, 3 runs (72 to 171 atoms): 39 to 112 s each on 16 vCPUs (AMD EPYC, Intel Xeon)."]}